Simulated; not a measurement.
{"material": "Pm-3m SrTiO₃(100) on P-62m SrP(10-10)", "family": "junctions of semiconductors and insulators", "design": {"substrate": "SrP", "film": "SrTiO3", "fit": 1}, "method": "One abrupt interface between two stoichiometric slabs in vacuum, at 0 K, with the film strained to the substrate. Indices are on the axes of each space group's standard setting. Each crystal was relaxed beforehand in r²SCAN+rVV10 in VASP. The learned potential PET-MAD ranked its faces and endings, and with D3 chose the arrangement, and but for magnetic metals and some other magnets set the film's thinning and inner displacements and each slab's far face, which DFT holds as they are. r²SCAN+rVV10 in our DFT code (PAW, 480 eV, dipole correction) relaxed up to 6 Å on each side of the interface, and the same atoms of each slab alone, for up to three pairs of endings. The values are those of the pair with the highest work of separation less the cost of its two cuts, which is the potential's less what the bare slabs gain in DFT. Band edges are those of the unstrained bulk crystals in HSE06, plus any spin–orbit shift from r²SCAN in VASP, lined up by the atoms' potentials in each slab's middle, and followed to the interface along any field there.", "check_against_measurements": {"summary": "The valence offsets were compared with published measurements on 103 pairs, whatever face was measured, and the conduction offsets on 40, many of them derived from measured gaps. They were 0.91 and 0.93 eV off (root mean square). Half of the valence offsets were within 0.38 eV, but 19 missed by over 1 eV, and the worst by 3.9 eV. Sorted afterwards, those with a face that is said to be made neutral by a partly filled plane, or with a warning of a field, did no better than predicting no change, and those with a gap of over 6 eV were about 1.2 eV off. The work and the dipole are unchecked. About a fifth of the library was added after this comparison: most of its magnets, ordered alloys and semimetals, every crystal of over 24 atoms, and those with Pr, Nd or a noble gas.", "properties": {"valence offset": {"bar": "missed, with a mean error in a change of 0.92 eV, against a bar of 0.35 and 1.76 for predicting no change", "least_change_taken_as_resolved": "0.95 eV"}, "conduction offset": {"bar": "missed, with a mean error in a change of 0.70 eV, against a bar of 0.35 and 1.42 for predicting no change", "least_change_taken_as_resolved": "0.95 eV"}}}, "warnings": ["Nothing tests how far the two crystals would react in time, or whether this interface could be grown. Other faces, endings or oxygen contents can give very different values."], "caution": "Some of these results are doubtful; see the notes after them.", "substrate": {"formula": "SrP", "space_group": "P-62m", "lattice_lengths_A": [8.055, 8.055, 6.027], "face": "(10-10)", "cells_in_the_ending": 1, "outer_planes_before_relaxing": "SrP₂, Sr at 0.4 Å, Sr₂P₂ at 2.5 Å", "on_the_relaxed_bare_face": "each element's outermost atom lies at a depth of 0.0 Å for Sr and 0.1 Å for P", "hse06_gap_eV": 1.14, "r2scan_rvv10_gap_without_spin_orbit_coupling_eV": 0.73, "spin_orbit_coupling_included": true, "bare_ionisation_energy_eV": 3.21, "bare_electron_affinity_eV": 2.08}, "film": {"formula": "SrTiO3", "space_group": "Pm-3m", "lattice_lengths_A": [3.902, 3.902, 3.902], "face": "(100)", "cells_in_the_ending": 1, "outer_planes_before_relaxing": "TiO₂, SrO at 2.0 Å", "on_the_relaxed_bare_face": "each element's outermost atom lies at a depth of 0.0 Å for O, 0.1 Å for Ti and 1.8 Å for Sr", "note": "The lattice lengths are the unstrained crystal's, and the bare levels the strained film's.", "hse06_gap_eV": 3.34, "r2scan_rvv10_gap_without_spin_orbit_coupling_eV": 2.27, "spin_orbit_coupling_included": true, "bare_ionisation_energy_eV": 7.07, "bare_electron_affinity_eV": 3.74}, "fit": "6 cells of SrTiO₃(100) on 2 of SrP(10-10), with [010] along [1-210], in 97.1 Å² and 246 atoms; the film is strained by +3.2% and +3.0% in the plane and −1.5% along its normal", "values": {"valence_offset_eV": -3.11, "conduction_offset_eV": -0.91, "work_of_separation_J_per_m2": 1.52, "shortest_distance_across_A": 2.4, "interface_dipole_eV": 0.74, "alignment": "staggered (type II), with the lower conduction edge in SrTiO₃ and the higher valence edge in SrP"}, "standard_errors": {"valence_offset_eV": 0.2, "conduction_offset_eV": 0.2, "interface_dipole_eV": 0.2}, "definitions": {"valence_offset_eV": "The film's valence edge less the substrate's.", "conduction_offset_eV": "The film's conduction edge less the substrate's.", "work_of_separation_J_per_m2": "The energy to part the interface into two relaxed slabs, with the film still strained.", "shortest_distance_across_A": "The shortest distance between an atom of the substrate and one of the film.", "interface_dipole_eV": "How far joining raises the film's levels against the substrate's, from where a common vacuum level puts them.", "standard_errors": "Rough allowances for tied endings, a field in a slab, charge in r²SCAN's bands or a semimetal's gap on the k-mesh. They aren't statistical, and leave out the method's own error."}, "search": ["the learned potential PET-MAD, with D3's dispersion, relaxed 32 placings of 2 pairs of endings, and has a work of separation of 1.61 J/m² for this one", "SrP ends, before relaxing and in one cell of its face, in SrP₂, Sr at 0.4 Å, Sr₂P₂ at 2.5 Å", "SrTiO₃ ends, before relaxing and in one cell of its face, in TiO₂, SrO at 2.0 Å"], "other_endings": ["in the same DFT with SrTiO₃ ending in SrO, TiO₂ at 2.0 Å, which ranks 0.63 J/m² behind: valence offset −2.44 eV, conduction offset −0.24 eV, dipole −1.00 eV and work of separation 0.89 J/m², with a bare ionisation energy of 4.65 eV for SrTiO₃ and O–Sr nearest across (its joined cell's furthest atom, of Sr, moved 0.45 Å; less sure, for a field in a slab and states deep in a bare slab's gap)"], "bonding": "shortest distance across 2.40 Å (O–Sr, the film's atom first); contacts within 1.17 times their covalent radii and 0.7 Å of both atoms' shortest: O–Sr 11.3 per nm² at 2.40–2.95 Å, Ti–P 3.1 per nm² at 2.46–2.57 Å", "structure": {"cell_A": [[0.0, 8.055, 0.0], [-12.054, 0.0, 0.0], [0.0, 0.0, 60.48]], "symbols": "Sr P P Sr Sr Sr P P Sr P P Sr Sr P P Sr Sr Sr P P Sr P P Sr Sr P P Sr Sr Sr P P Sr P P Sr Sr P P Sr Sr Sr P P Sr P P Sr Sr P P Sr Sr Sr P P Sr P P Sr Sr P P Sr Sr Sr P P Sr P P Sr Sr P P Sr Sr Sr P P Sr P P Sr Sr P P Sr Sr Sr P P Sr P P Sr Sr O Ti O O Sr O Ti O O Sr O Ti O O Sr O Ti O O Sr O Ti O O Sr O Ti O O Sr O Ti O O Sr O Ti O O Sr O Ti O O Sr O Ti O O Sr O Ti O O Sr O Ti O O Sr O Ti O O Sr O Ti O O Sr O Ti O O Sr O Ti O O Sr O Ti O O Sr O Ti O O Sr O Ti O O Sr O Ti O O Sr O Ti O O Sr O Ti O O Sr O Ti O O Sr O Ti O O Sr O Ti O O Sr O Ti O O Sr O Ti O O Sr O Ti O O Sr O Ti O O Sr O Ti O O", "substrate_atoms": 96, "positions_from_the_learned_potential_A": [[-3.01, 5.83, 7.54], [-1.12, 8.03, 7.73], [-4.91, 8.03, 7.74], [-6.03, 2.64, 7.83], [-6.03, 6.46, 10.01], [-3.01, 1.12, 9.94], [-1.88, 4.02, 9.86], [-4.15, 4.03, 9.86], [-6.03, 2.8, 12.08], [-1.15, 0.0, 12.28], [-4.87, 0.0, 12.28], [-3.01, 5.48, 12.47], [-3.01, 1.45, 14.41], [-1.15, 4.03, 14.6], [-4.87, 4.03, 14.6], [-6.03, 6.83, 14.8], [-6.03, 2.45, 16.93], [-3.01, 5.15, 16.93], [-1.89, 8.05, 16.93], [-4.14, 8.05, 16.93], [-6.03, 6.83, 19.05], [-1.15, 4.03, 19.25], [-4.87, 4.03, 19.25], [-3.01, 1.45, 19.44], [-3.01, 5.48, 21.39], [-1.15, 8.05, 21.58], [-4.87, 8.05, 21.58], [-6.03, 2.8, 21.78], [-6.03, 6.48, 23.9], [-3.01, 1.12, 23.9], [-1.89, 4.03, 23.9], [-4.14, 4.03, 23.9], [-6.03, 2.8, 26.03], [-1.15, 0.0, 26.23], [-4.87, 0.0, 26.23], [-3.01, 5.48, 26.42], [-3.01, 1.45, 28.36], [-1.15, 4.03, 28.55], [-4.87, 4.03, 28.55], [-6.07, 6.82, 28.79], [-6.06, 2.42, 30.84], [-3.02, 5.23, 30.74], [-1.89, 0.01, 30.86], [-4.13, 0.03, 30.75], [-5.72, 6.98, 33.19], [-1.35, 4.03, 33.02], [-4.75, 4.17, 32.84], [-3.17, 1.68, 33.2], [-9.04, 5.83, 7.54], [-7.15, 8.03, 7.73], [-10.94, 8.03, 7.74], [-12.05, 2.64, 7.83], [-0.0, 6.46, 10.01], [-9.04, 1.12, 9.94], [-7.91, 4.02, 9.86], [-10.17, 4.03, 9.86], [0.0, 2.8, 12.08], [-7.18, 0.0, 12.28], [-10.9, 0.0, 12.28], [-9.04, 5.48, 12.47], [-9.04, 1.45, 14.41], [-7.18, 4.03, 14.6], [-10.9, 4.03, 14.6], [0.0, 6.83, 14.8], [0.0, 2.45, 16.93], [-9.04, 5.15, 16.93], [-7.92, 8.05, 16.93], [-10.16, 8.05, 16.93], [0.0, 6.83, 19.05], [-7.18, 4.03, 19.25], [-10.9, 4.03, 19.25], [-9.04, 1.45, 19.44], [-9.04, 5.48, 21.39], [-7.18, 8.05, 21.58], [-10.9, 8.05, 21.58], [0.0, 2.8, 21.78], [0.0, 6.48, 23.9], [-9.04, 1.12, 23.9], [-7.92, 4.03, 23.9], [-10.16, 4.03, 23.9], [0.0, 2.8, 26.03], [-7.18, 0.0, 26.23], [-10.9, 0.0, 26.23], [-9.04, 5.48, 26.42], [-9.04, 1.45, 28.36], [-7.18, 4.03, 28.55], [-10.9, 4.03, 28.55], [-12.02, 6.83, 28.81], [-0.02, 2.41, 30.86], [-9.02, 5.21, 31.01], [-7.94, 0.02, 30.91], [-10.19, 0.01, 31.12], [-0.14, 6.71, 33.15], [-6.93, 4.14, 33.15], [-11.15, 3.96, 33.14], [-8.92, 1.83, 33.7], [-4.78, 6.19, 52.69], [-2.92, 8.04, 52.94], [-2.78, 0.15, 51.08], [-2.85, 6.07, 51.03], [-4.9, 0.07, 51.03], [-4.84, 6.13, 49.04], [-2.9, 0.02, 49.1], [-2.87, 0.05, 47.2], [-2.87, 6.09, 47.2], [-4.88, 0.05, 47.2], [-4.88, 6.09, 45.28], [-2.87, 0.05, 45.28], [-2.87, 0.05, 43.35], [-2.87, 6.09, 43.35], [-4.88, 0.05, 43.35], [-4.88, 6.09, 41.43], [-2.87, 0.05, 41.43], [-2.78, 8.02, 39.56], [-2.88, 6.12, 39.49], [-4.9, 0.09, 39.52], [-4.68, 5.84, 37.57], [-2.9, 0.07, 37.5], [-2.58, 7.73, 35.71], [-2.66, 5.93, 35.86], [-3.92, 7.95, 34.59], [-0.77, 6.19, 52.69], [-10.96, 8.04, 52.94], [-10.82, 0.15, 51.08], [-10.89, 6.07, 51.03], [-0.88, 0.07, 51.03], [-0.83, 6.13, 49.04], [-10.93, 0.02, 49.1], [-10.91, 0.05, 47.2], [-10.91, 6.09, 47.2], [-0.86, 0.05, 47.2], [-0.86, 6.09, 45.28], [-10.91, 0.05, 45.28], [-10.91, 0.05, 43.35], [-10.91, 6.09, 43.35], [-0.86, 0.05, 43.35], [-0.86, 6.09, 41.43], [-10.91, 0.05, 41.43], [-10.85, 0.08, 39.59], [-10.92, 6.07, 39.54], [-0.92, 0.04, 39.58], [-0.78, 5.88, 37.71], [-11.27, 7.99, 37.63], [-11.0, 0.09, 35.9], [-10.8, 6.07, 35.63], [-0.76, 7.96, 35.19], [-8.8, 6.19, 52.69], [-6.94, 8.04, 52.94], [-6.8, 0.15, 51.08], [-6.87, 6.07, 51.03], [-8.91, 0.07, 51.03], [-8.86, 6.13, 49.04], [-6.92, 0.02, 49.1], [-6.89, 0.05, 47.2], [-6.89, 6.09, 47.2], [-8.9, 0.05, 47.2], [-8.9, 6.09, 45.28], [-6.89, 0.05, 45.28], [-6.89, 0.05, 43.35], [-6.89, 6.09, 43.35], [-8.9, 0.05, 43.35], [-8.9, 6.09, 41.43], [-6.89, 0.05, 41.43], [-6.75, 0.02, 39.53], [-6.89, 6.22, 39.37], [-8.98, 0.04, 39.37], [-8.97, 5.97, 37.77], [-6.71, 0.52, 37.49], [-7.23, 7.96, 35.87], [-6.69, 6.2, 35.79], [-9.04, 0.02, 35.86], [-4.78, 2.16, 52.69], [-2.92, 4.02, 52.94], [-2.78, 4.17, 51.08], [-2.85, 2.04, 51.03], [-4.9, 4.1, 51.03], [-4.84, 2.1, 49.04], [-2.9, 4.05, 49.1], [-2.87, 4.07, 47.2], [-2.87, 2.06, 47.2], [-4.88, 4.07, 47.2], [-4.88, 2.06, 45.28], [-2.87, 4.07, 45.28], [-2.87, 4.07, 43.35], [-2.87, 2.06, 43.35], [-4.88, 4.07, 43.35], [-4.88, 2.06, 41.43], [-2.87, 4.07, 41.43], [-2.8, 3.96, 39.49], [-2.85, 2.06, 39.52], [-4.94, 4.05, 39.42], [-4.59, 2.05, 37.48], [-2.82, 4.02, 37.63], [-2.36, 3.99, 35.47], [-2.68, 2.21, 35.61], [-5.23, 3.84, 35.95], [-0.77, 2.16, 52.69], [-10.96, 4.02, 52.94], [-10.82, 4.17, 51.08], [-10.89, 2.04, 51.03], [-0.88, 4.1, 51.03], [-0.83, 2.1, 49.04], [-10.93, 4.05, 49.1], [-10.91, 4.07, 47.2], [-10.91, 2.06, 47.2], [-0.86, 4.07, 47.2], [-0.86, 2.06, 45.28], [-10.91, 4.07, 45.28], [-10.91, 4.07, 43.35], [-10.91, 2.06, 43.35], [-0.86, 4.07, 43.35], [-0.86, 2.06, 41.43], [-10.91, 4.07, 41.43], [-10.84, 4.1, 39.56], [-10.91, 2.02, 39.49], [-0.85, 4.05, 39.51], [-0.81, 2.13, 37.61], [-10.73, 4.09, 37.62], [-10.73, 4.22, 35.59], [-10.87, 1.86, 35.73], [-0.64, 4.03, 35.96], [-8.8, 2.16, 52.69], [-6.94, 4.02, 52.94], [-6.8, 4.17, 51.08], [-6.87, 2.04, 51.03], [-8.91, 4.1, 51.03], [-8.86, 2.1, 49.04], [-6.92, 4.05, 49.1], [-6.89, 4.07, 47.2], [-6.89, 2.06, 47.2], [-8.9, 4.07, 47.2], [-8.9, 2.06, 45.28], [-6.89, 4.07, 45.28], [-6.89, 4.07, 43.35], [-6.89, 2.06, 43.35], [-8.9, 4.07, 43.35], [-8.9, 2.06, 41.43], [-6.89, 4.07, 41.43], [-6.85, 3.95, 39.5], [-6.97, 2.1, 39.6], [-8.94, 4.1, 39.65], [-8.95, 2.2, 37.69], [-7.22, 4.08, 37.61], [-6.87, 4.32, 35.64], [-6.78, 0.81, 34.45], [-8.88, 3.78, 35.56]], "relaxed_positions_A": [[-3.01, 5.83, 7.54], [-1.12, 8.03, 7.73], [-4.91, 8.03, 7.74], [-6.03, 2.64, 7.83], [-6.03, 6.46, 10.01], [-3.01, 1.12, 9.94], [-1.88, 4.02, 9.86], [-4.15, 4.03, 9.86], [-6.03, 2.8, 12.08], [-1.15, 0.0, 12.28], [-4.87, 0.0, 12.28], [-3.01, 5.48, 12.47], [-3.01, 1.45, 14.41], [-1.15, 4.03, 14.6], [-4.87, 4.03, 14.6], [-6.03, 6.83, 14.8], [-6.03, 2.45, 16.93], [-3.01, 5.15, 16.93], [-1.89, 8.05, 16.93], [-4.14, 8.05, 16.93], [-6.03, 6.83, 19.05], [-1.15, 4.03, 19.25], [-4.87, 4.03, 19.25], [-3.01, 1.45, 19.44], [-3.01, 5.48, 21.39], [-1.15, 8.05, 21.58], [-4.87, 8.05, 21.58], [-6.03, 2.8, 21.78], [-6.03, 6.48, 23.9], [-3.01, 1.12, 23.9], [-1.89, 4.03, 23.9], [-4.14, 4.03, 23.9], [-6.03, 2.8, 26.03], [-1.15, 0.0, 26.23], [-4.87, 0.0, 26.23], [-3.01, 5.48, 26.42], [-3.01, 1.45, 28.36], [-1.15, 4.03, 28.55], [-4.87, 4.03, 28.55], [-6.06, 6.83, 28.78], [-6.02, 2.43, 30.82], [-3.01, 5.23, 30.72], [-1.88, 0.01, 30.87], [-4.13, 0.02, 30.77], [-5.73, 6.96, 33.18], [-1.32, 4.03, 33.02], [-4.68, 4.16, 32.87], [-3.14, 1.65, 33.18], [-9.04, 5.83, 7.54], [-7.15, 8.03, 7.73], [-10.94, 8.03, 7.74], [-12.05, 2.64, 7.83], [-0.0, 6.46, 10.01], [-9.04, 1.12, 9.94], [-7.91, 4.02, 9.86], [-10.17, 4.03, 9.86], [0.0, 2.8, 12.08], [-7.18, 0.0, 12.28], [-10.9, 0.0, 12.28], [-9.04, 5.48, 12.47], [-9.04, 1.45, 14.41], [-7.18, 4.03, 14.6], [-10.9, 4.03, 14.6], [0.0, 6.83, 14.8], [0.0, 2.45, 16.93], [-9.04, 5.15, 16.93], [-7.92, 8.05, 16.93], [-10.16, 8.05, 16.93], [0.0, 6.83, 19.05], [-7.18, 4.03, 19.25], [-10.9, 4.03, 19.25], [-9.04, 1.45, 19.44], [-9.04, 5.48, 21.39], [-7.18, 8.05, 21.58], [-10.9, 8.05, 21.58], [0.0, 2.8, 21.78], [0.0, 6.48, 23.9], [-9.04, 1.12, 23.9], [-7.92, 4.03, 23.9], [-10.16, 4.03, 23.9], [0.0, 2.8, 26.03], [-7.18, 0.0, 26.23], [-10.9, 0.0, 26.23], [-9.04, 5.48, 26.42], [-9.04, 1.45, 28.36], [-7.18, 4.03, 28.55], [-10.9, 4.03, 28.55], [-12.02, 6.83, 28.8], [-0.01, 2.39, 30.83], [-9.0, 5.2, 31.0], [-7.93, 0.02, 30.94], [-10.17, 0.01, 31.15], [-0.13, 6.71, 33.14], [-6.88, 4.11, 33.18], [-11.13, 3.95, 33.14], [-8.91, 1.79, 33.66], [-4.81, 6.19, 52.7], [-2.95, 8.04, 52.94], [-2.81, 0.15, 51.09], [-2.88, 6.07, 51.04], [-4.92, 0.07, 51.04], [-4.87, 6.13, 49.04], [-2.92, 0.02, 49.11], [-2.9, 0.05, 47.21], [-2.9, 6.09, 47.21], [-4.91, 0.05, 47.21], [-4.91, 6.09, 45.28], [-2.9, 0.05, 45.28], [-2.9, 0.05, 43.36], [-2.9, 6.09, 43.36], [-4.91, 0.05, 43.36], [-4.91, 6.09, 41.44], [-2.9, 0.05, 41.44], [-2.79, 8.0, 39.54], [-2.9, 6.12, 39.5], [-4.91, 0.1, 39.55], [-4.72, 5.8, 37.56], [-2.9, 0.06, 37.51], [-2.6, 7.72, 35.71], [-2.7, 5.91, 35.86], [-3.95, 7.96, 34.61], [-0.79, 6.19, 52.7], [-10.99, 8.04, 52.94], [-10.84, 0.15, 51.09], [-10.91, 6.07, 51.04], [-0.9, 0.07, 51.04], [-0.85, 6.13, 49.04], [-10.96, 0.02, 49.11], [-10.93, 0.05, 47.21], [-10.93, 6.09, 47.21], [-0.89, 0.05, 47.21], [-0.89, 6.09, 45.28], [-10.93, 0.05, 45.28], [-10.93, 0.05, 43.36], [-10.93, 6.09, 43.36], [-0.89, 0.05, 43.36], [-0.89, 6.09, 41.44], [-10.93, 0.05, 41.44], [-10.88, 0.09, 39.57], [-10.95, 6.06, 39.55], [-0.94, 0.03, 39.61], [-0.8, 5.87, 37.68], [-11.32, 8.0, 37.64], [-11.01, 0.07, 35.9], [-10.78, 6.07, 35.65], [-0.78, 7.94, 35.19], [-8.83, 6.19, 52.7], [-6.97, 8.04, 52.94], [-6.83, 0.15, 51.09], [-6.89, 6.07, 51.04], [-8.94, 0.07, 51.04], [-8.89, 6.13, 49.04], [-6.94, 0.02, 49.11], [-6.92, 0.05, 47.21], [-6.92, 6.09, 47.21], [-8.92, 0.05, 47.21], [-8.92, 6.09, 45.28], [-6.92, 0.05, 45.28], [-6.92, 0.05, 43.36], [-6.92, 6.09, 43.36], [-8.92, 0.05, 43.36], [-8.92, 6.09, 41.44], [-6.92, 0.05, 41.44], [-6.74, 0.02, 39.51], [-6.9, 6.23, 39.39], [-9.02, 0.03, 39.36], [-8.99, 5.98, 37.77], [-6.69, 0.53, 37.52], [-7.23, 7.96, 35.89], [-6.71, 6.2, 35.82], [-9.04, 0.04, 35.94], [-4.81, 2.16, 52.7], [-2.95, 4.02, 52.94], [-2.81, 4.17, 51.09], [-2.88, 2.04, 51.04], [-4.92, 4.1, 51.04], [-4.87, 2.1, 49.04], [-2.92, 4.04, 49.11], [-2.9, 4.07, 47.21], [-2.9, 2.06, 47.21], [-4.91, 4.07, 47.21], [-4.91, 2.06, 45.28], [-2.9, 4.07, 45.28], [-2.9, 4.07, 43.36], [-2.9, 2.06, 43.36], [-4.91, 4.07, 43.36], [-4.91, 2.06, 41.44], [-2.9, 4.07, 41.44], [-2.81, 3.94, 39.48], [-2.87, 2.05, 39.53], [-4.96, 4.04, 39.44], [-4.58, 2.05, 37.43], [-2.85, 4.02, 37.64], [-2.37, 4.0, 35.38], [-2.68, 2.22, 35.61], [-5.3, 3.81, 35.96], [-0.79, 2.16, 52.7], [-10.99, 4.02, 52.94], [-10.84, 4.17, 51.09], [-10.91, 2.04, 51.04], [-0.9, 4.1, 51.04], [-0.85, 2.1, 49.04], [-10.96, 4.04, 49.11], [-10.93, 4.07, 47.21], [-10.93, 2.06, 47.21], [-0.89, 4.07, 47.21], [-0.89, 2.06, 45.28], [-10.93, 4.07, 45.28], [-10.93, 4.07, 43.36], [-10.93, 2.06, 43.36], [-0.89, 4.07, 43.36], [-0.89, 2.06, 41.44], [-10.93, 4.07, 41.44], [-10.86, 4.11, 39.55], [-10.93, 2.01, 39.5], [-0.88, 4.04, 39.52], [-0.83, 2.15, 37.55], [-10.76, 4.07, 37.63], [-10.72, 4.21, 35.58], [-10.89, 1.85, 35.75], [-0.65, 4.05, 35.93], [-8.83, 2.16, 52.7], [-6.97, 4.02, 52.94], [-6.83, 4.17, 51.09], [-6.89, 2.04, 51.04], [-8.94, 4.1, 51.04], [-8.89, 2.1, 49.04], [-6.94, 4.04, 49.11], [-6.92, 4.07, 47.21], [-6.92, 2.06, 47.21], [-8.92, 4.07, 47.21], [-8.92, 2.06, 45.28], [-6.92, 4.07, 45.28], [-6.92, 4.07, 43.36], [-6.92, 2.06, 43.36], [-8.92, 4.07, 43.36], [-8.92, 2.06, 41.44], [-6.92, 4.07, 41.44], [-6.86, 3.93, 39.49], [-7.01, 2.1, 39.62], [-8.97, 4.11, 39.67], [-8.97, 2.18, 37.69], [-7.27, 4.08, 37.65], [-6.93, 4.33, 35.62], [-6.78, 0.8, 34.48], [-8.89, 3.76, 35.55]], "largest_force_eV_per_A": 0.019}, "notes_on_the_results": {"warnings": ["The slab of SrP carries a field, by which its levels are put 0.50 eV higher at the interface than in its middle. The values are less sure for that.", "Alone, the slab of SrP has states deep in its gap, as a face that isn't fully reconstructed does. Its bare levels, the dipole and the work may therefore be far from a real surface's, and so may the line-up where the crystals hardly bond.", "The slab of SrTiO₃ carries a field, by which its levels are put 0.16 eV lower at the interface than in its middle. The values are less sure for that.", "In r²SCAN's narrower gaps the two crystals' bands overlap, so charge that passes between them may make the offsets too small.", "The joined cell has rearranged, moving an atom of O in SrTiO₃ by 1.7 Å, and another search could end elsewhere.", "The crystals have begun to react or mix, and the values include that. These atoms have lost at least half of their shortest bonds to their own crystal, and are bonded to the other: 2 O of SrTiO₃ (from Ti to Sr)."]}, "run_times": ["structure search with the learned potential PET-MAD and D3 (246 atoms): 848 s on 16 vCPUs (AMD EPYC).", "r²SCAN+rVV10 potentials and edges of a bulk crystal in our DFT code, 2 runs (5 to 12 atoms): 4 to 7 s each on 16 vCPUs (AMD EPYC).", "HSE06 band edges of a bulk crystal in our DFT code, 2 runs (5 to 12 atoms): 5 to 15 s each on 16 vCPUs (AMD EPYC, Intel Xeon).", "r²SCAN+rVV10 relaxation of a slab in our DFT code, 5 runs (96 to 246 atoms): 153 to 1,793 s each on 16 vCPUs (AMD EPYC, Intel Xeon).", "r²SCAN+rVV10 single point of a slab in our DFT code, 2 runs (246 atoms): 269 to 320 s each on 60 vCPUs (Intel Xeon).", "r²SCAN+rVV10 single point of a slab in our DFT code, 3 runs (96 to 150 atoms): 80 to 208 s each on 16 vCPUs (Intel Xeon)."]}